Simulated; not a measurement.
{"series": "OH replaced by Cl, on hydroxylated bixbyite In₂O₃(111), with 3.4 bridging OH per nm²", "what_changes": "the coverage", "about": "These values are gathered from the members' own records, and the series may have further members that aren't given here. A pair of members is compared in the methods that have both. The methods disagree on it if two put it in opposite orders, each by more than any stated margin, and it's otherwise too close to tell if one is within that margin. Signs are counted likewise. A percentage is null where the mean size is within the margin. Agreement between methods doesn't show that they're right.", "quantities": [{"quantity": "the mean energy of OH(surface) + HCl(g) → Cl(surface) + H₂O(g), in eV", "methods_and_checks": ["r²SCAN+rVV10, on the lowest structures that a search on learned potentials and DFT's relaxations found. A mean or a change counts from the starting surface. RPBE, rev-vdW-DF2 and HSE06 are single points on the r²SCAN+rVV10 structures and lattice, and of those only rev-vdW-DF2 has dispersion. The cell keeps the untreated lattice, so a modified layer can be strained. Energies have no zero-point, thermal or spin–orbit terms, and none is a barrier. These values haven't been checked against measurements."], "members": [{"member": "0.6 per nm², or 1 for each (1×1) cell of the unreconstructed face", "note": "The added atoms lie on the surface, and break none of its back bonds.", "r²SCAN+rVV10": -1.05, "RPBE": -0.88, "rev-vdW-DF2": -0.95, "HSE06": -1.04}, {"member": "1.1 per nm², or 2 for each (1×1) cell of the unreconstructed face", "note": "The added atoms lie on the surface, and break none of its back bonds.", "r²SCAN+rVV10": -1.03, "RPBE": -0.86, "rev-vdW-DF2": -0.94, "HSE06": -1.03}, {"member": "2.3 per nm², or 4 for each (1×1) cell of the unreconstructed face", "note": "The added atoms lie on the surface, and break none of its back bonds.", "r²SCAN+rVV10": -0.9, "RPBE": -0.74, "rev-vdW-DF2": -0.82, "HSE06": -0.9}, {"member": "3.4 per nm², or 6 for each (1×1) cell of the unreconstructed face", "note": "The added atoms lie on the surface, and break none of its back bonds.", "r²SCAN+rVV10": -0.72, "RPBE": -0.58, "rev-vdW-DF2": -0.66, "HSE06": -0.72}], "agreement": {"margin": 0.03, "all methods": {"on_each_member's_sign": {"agree": 4, "disagree": 0}, "on_each_pair's_order": {"agree": 5, "disagree": 0, "too_close_to_tell": 1}}, "RPBE against r²SCAN+rVV10": {"on_each_member's_sign": {"agree": 4, "disagree": 0}, "on_each_pair's_order": {"agree": 5, "disagree": 0, "too_close_to_tell": 1}, "mean_difference": 0.16, "mean_absolute_difference_as_percent_of_the_mean_size": 17.3, "mean_absolute_difference_in_changes_between_members_as_percent_of_their_mean_size": 8.9}, "rev-vdW-DF2 against r²SCAN+rVV10": {"on_each_member's_sign": {"agree": 4, "disagree": 0}, "on_each_pair's_order": {"agree": 5, "disagree": 0, "too_close_to_tell": 1}, "mean_difference": 0.0825, "mean_absolute_difference_as_percent_of_the_mean_size": 8.9, "mean_absolute_difference_in_changes_between_members_as_percent_of_their_mean_size": 11.6}, "HSE06 against r²SCAN+rVV10": {"on_each_member's_sign": {"agree": 4, "disagree": 0}, "on_each_pair's_order": {"agree": 5, "disagree": 0, "too_close_to_tell": 1}, "mean_difference": 0.0025, "mean_absolute_difference_as_percent_of_the_mean_size": 0.3, "mean_absolute_difference_in_changes_between_members_as_percent_of_their_mean_size": 2.7}}}, {"quantity": "the rise of the vacuum level over the slab's inside, in eV", "methods_and_checks": ["r²SCAN+rVV10, on the lowest structures that a search on learned potentials and DFT's relaxations found. A mean or a change counts from the starting surface. RPBE, rev-vdW-DF2 and HSE06 are single points on the r²SCAN+rVV10 structures and lattice, and of those only rev-vdW-DF2 has dispersion. The cell keeps the untreated lattice, so a modified layer can be strained. Energies have no zero-point, thermal or spin–orbit terms, and none is a barrier. These values haven't been checked against measurements."], "members": [{"member": "0.6 per nm², or 1 for each (1×1) cell of the unreconstructed face", "r²SCAN+rVV10": 0.36, "RPBE": 0.35, "rev-vdW-DF2": 0.34, "HSE06": 0.37}, {"member": "1.1 per nm², or 2 for each (1×1) cell of the unreconstructed face", "r²SCAN+rVV10": 0.71, "RPBE": 0.69, "rev-vdW-DF2": 0.68, "HSE06": 0.73}, {"member": "2.3 per nm², or 4 for each (1×1) cell of the unreconstructed face", "r²SCAN+rVV10": 1.3, "RPBE": 1.26, "rev-vdW-DF2": 1.24, "HSE06": 1.34}, {"member": "3.4 per nm², or 6 for each (1×1) cell of the unreconstructed face", "r²SCAN+rVV10": 1.72, "RPBE": 1.66, "rev-vdW-DF2": 1.64, "HSE06": 1.77}], "agreement": {"margin": 0.03, "all methods": {"on_each_member's_sign": {"agree": 4, "disagree": 0}, "on_each_pair's_order": {"agree": 6, "disagree": 0}}, "RPBE against r²SCAN+rVV10": {"on_each_member's_sign": {"agree": 4, "disagree": 0}, "on_each_pair's_order": {"agree": 6, "disagree": 0}, "mean_difference": -0.0325, "mean_absolute_difference_as_percent_of_the_mean_size": 3.2, "mean_absolute_difference_in_changes_between_members_as_percent_of_their_mean_size": 3.6}, "rev-vdW-DF2 against r²SCAN+rVV10": {"on_each_member's_sign": {"agree": 4, "disagree": 0}, "on_each_pair's_order": {"agree": 6, "disagree": 0}, "mean_difference": -0.0475, "mean_absolute_difference_as_percent_of_the_mean_size": 4.6, "mean_absolute_difference_in_changes_between_members_as_percent_of_their_mean_size": 4.5}, "HSE06 against r²SCAN+rVV10": {"on_each_member's_sign": {"agree": 4, "disagree": 0}, "on_each_pair's_order": {"agree": 6, "disagree": 0}, "mean_difference": 0.03, "mean_absolute_difference_as_percent_of_the_mean_size": 2.9, "mean_absolute_difference_in_changes_between_members_as_percent_of_their_mean_size": 3.0}}}, {"quantity": "the energy to take off InCl₃(g), in eV", "methods_and_checks": ["r²SCAN+rVV10. Each value is one local removal from the lowest structure that a search found, with ligands from within 5 Å. What stays behind was only relaxed, so a value is an upper bound, and can jump by several eV between members with the atom that was within reach and how well its hole heals. All the methods share those structures, so their agreement doesn't make such a jump a trend in etching. None has been checked against a measurement. RPBE, rev-vdW-DF2 and HSE06 are single points on the r²SCAN+rVV10 structures and lattice, and of those only rev-vdW-DF2 has dispersion. The cell keeps the untreated lattice, so a modified layer can be strained. Energies have no zero-point, thermal or spin–orbit terms, and none is a barrier."], "members": [{"member": "2.3 per nm², or 4 for each (1×1) cell of the unreconstructed face", "note": "Bonds cut: 5 In–O and 7 In–Cl. It had none of its 3 ligands, and took 3 from other atoms.", "r²SCAN+rVV10": 8.65, "RPBE": 5.67, "rev-vdW-DF2": 7.54, "HSE06": 7.12}, {"member": "3.4 per nm², or 6 for each (1×1) cell of the unreconstructed face", "note": "Bonds cut: 3 In–O and 6 In–Cl. It had 3 of its 3 ligands already.", "r²SCAN+rVV10": 6.5, "RPBE": 3.25, "rev-vdW-DF2": 5.4, "HSE06": 4.92}], "agreement": {"margin": 0.03, "all methods": {"on_each_member's_sign": {"agree": 2, "disagree": 0}, "on_each_pair's_order": {"agree": 1, "disagree": 0}}, "RPBE against r²SCAN+rVV10": {"on_each_member's_sign": {"agree": 2, "disagree": 0}, "on_each_pair's_order": {"agree": 1, "disagree": 0}, "mean_difference": -3.12, "mean_absolute_difference_as_percent_of_the_mean_size": 41.1, "mean_absolute_difference_in_changes_between_members_as_percent_of_their_mean_size": 12.6}, "rev-vdW-DF2 against r²SCAN+rVV10": {"on_each_member's_sign": {"agree": 2, "disagree": 0}, "on_each_pair's_order": {"agree": 1, "disagree": 0}, "mean_difference": -1.1, "mean_absolute_difference_as_percent_of_the_mean_size": 14.6, "mean_absolute_difference_in_changes_between_members_as_percent_of_their_mean_size": 0.5}, "HSE06 against r²SCAN+rVV10": {"on_each_member's_sign": {"agree": 2, "disagree": 0}, "on_each_pair's_order": {"agree": 1, "disagree": 0}, "mean_difference": -1.56, "mean_absolute_difference_as_percent_of_the_mean_size": 20.5, "mean_absolute_difference_in_changes_between_members_as_percent_of_their_mean_size": 2.3}}}]}